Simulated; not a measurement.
{"material": "P6₃/mmc La(0001) on P6₃/m Si₃N₄(0001)", "family": "metals on semiconductors and insulators", "design": {"substrate": "Si3N4", "film": "La", "fit": 1}, "method": "One abrupt interface between two stoichiometric slabs in vacuum, at 0 K, with the film strained to the substrate. Indices are on the axes of each space group's standard setting. Each crystal was relaxed beforehand in r²SCAN+rVV10 in VASP. The learned potential PET-MAD ranked its faces and endings, and with D3 chose the arrangement, and but for magnetic metals and some other magnets set the film's thinning and inner displacements and each slab's far face, which DFT holds as they are. r²SCAN+rVV10 in our DFT code (PAW, 480 eV, dipole correction) relaxed up to 6 Å on each side of the interface, and the same atoms of each slab alone, for up to three pairs of endings. The values are those of the pair with the highest work of separation less the cost of its two cuts, which is the potential's less what the bare slabs gain in DFT. Band edges are those of the unstrained bulk crystals in HSE06, plus any spin–orbit shift from r²SCAN in VASP, lined up by the atoms' potentials in each slab's middle, and followed to the interface along any field there.", "check_against_measurements": {"summary": "The barriers were compared with published measurements on 249 pairs, whatever face was measured and with a pair's two barriers related by its measured gap, and were 0.45 eV off for electrons and 0.53 for holes (root mean square), with the largest misses on wide gaps. Their differences between two substrates under one metal beat predicting none, though for electrons only narrowly without the gaps of over 5 eV, but those between two metals on one substrate didn't: they were 0.44 eV off against 0.38, though 70% of those measured at 0.2 eV or more had the right sign. The works were compared with those of 62 pairs, mostly from liquid drops on ceramics or glass and then raised by 28% (the median by which the solid metals' calculated surface energies exceed their liquids' measured surface tensions), and were 0.76 J/m² too high on average, most of all on nitrides, SiC and diamond, and their differences were worse than predicting none (1.04 against 0.54 J/m²). The dipole is unchecked. Where two metals' barriers were calculated to differ by 0.65 eV or more, the measured difference was typically a third of that, so a ranking of metals is the calculation's, and may not hold in real contacts. The 25 electron barriers that were calculated at 0.6 eV or less, with 1.5 eV or more for holes, were 0.5 eV too low on average. About a fifth of the library was added after this comparison: most of its magnets, ordered alloys and semimetals, every crystal of over 24 atoms, and those with Pr, Nd or a noble gas. Eleven electron barriers with those metals, seven of them Cr's, were then 0.77 eV off, or 0.43 without Cr on BN, which was 2.2 eV too low. Three more were stopped unfinished.", "properties": {"electron barrier": {"bar": "missed, with an error in a change of substrate of 0.63 eV, against a bar of 0.40 and 1.31 for predicting no change", "least_change_taken_as_resolved": "0.65 eV"}, "hole barrier": {"bar": "missed, with an error in a change of substrate of 0.80 eV, against a bar of 0.40 and 1.71 for predicting no change", "least_change_taken_as_resolved": "0.8 eV"}}, "failed": {"a barrier's change between two metals on one substrate": "an error of 0.44 eV, against a bar of 0.40 and 0.38 for predicting no change", "work of separation": "an error in a change of 1.04 J/m², against a bar of 0.45 and 0.54 for predicting no change"}}, "known_limit": "Against measurements of liquid metals on crystals with a gap, this method's works of separation did worse than predicting no change. They are those of ideal, clean faces, and can be many times the measured ones, above all on diamond, SiC and nitrides.", "warnings": ["Nothing tests how far the two crystals would react in time, or whether this interface could be grown. Other faces, endings or oxygen contents can give very different values."], "caution": "Some of these results are doubtful; see the notes after them.", "substrate": {"formula": "Si3N4", "space_group": "P6_3/m", "lattice_lengths_A": [7.597, 7.597, 2.903], "face": "(0001)", "cells_in_the_ending": 1, "outer_planes_before_relaxing": "Si₃N₄, Si₃N₄ at 1.5 Å, Si₃N₄ at 2.9 Å", "on_the_relaxed_bare_face": "each element's outermost atom lies at a depth of 0.0 Å for N and 0.5 Å for Si", "hse06_gap_eV": 5.79, "r2scan_rvv10_gap_without_spin_orbit_coupling_eV": 4.97, "spin_orbit_coupling_included": false, "bare_ionisation_energy_eV": 6.82, "bare_electron_affinity_eV": 1.03}, "film": {"formula": "La", "space_group": "P6_3/mmc", "lattice_lengths_A": [3.75, 3.75, 11.956], "face": "(0001)", "cells_in_the_ending": 1, "outer_planes_before_relaxing": "La, La at 3.0 Å", "note": "The lattice lengths are the unstrained crystal's, and the bare levels the strained film's.", "bare_work_function_eV": 3.38}, "fit": "4 cells of La(0001) on 1 of Si₃N₄(0001), with [2-1-10] along [11-20], in 50.0 Å² and 107 atoms; the film is strained by +1.3% and +1.3% in the plane and −1.3% along its normal", "values": {"electron_barrier_eV": 3.51, "hole_barrier_eV": 2.28, "work_of_separation_J_per_m2": 3.81, "shortest_distance_across_A": 2.44, "interface_dipole_eV": -1.16}, "standard_errors": {}, "definitions": {"electron_barrier_eV": "The substrate's conduction edge less the Fermi level.", "hole_barrier_eV": "The Fermi level less the substrate's valence edge.", "work_of_separation_J_per_m2": "The energy to part the interface into two relaxed slabs, with the film still strained.", "shortest_distance_across_A": "The shortest distance between an atom of the substrate and one of the film.", "interface_dipole_eV": "How far joining raises the film's levels against the substrate's, from where a common vacuum level puts them."}, "search": ["the learned potential PET-MAD, with D3's dispersion, relaxed 32 placings, and has a work of separation of 3.48 J/m² for this one", "Si₃N₄ ends, before relaxing and in one cell of its face, in Si₃N₄, Si₃N₄ at 1.5 Å, Si₃N₄ at 2.9 Å", "La ends, before relaxing and in one cell of its face, in La, La at 3.0 Å"], "other_endings": [], "bonding": "shortest distance across 2.44 Å (La–N, the film's atom first); contacts within 1.17 times their covalent radii and 0.7 Å of both atoms' shortest: La–N 20.0 per nm² at 2.44–3.11 Å, La–Si 18.0 per nm² at 2.92–3.29 Å", "structure": {"cell_A": [[7.597, 0.0, 0.0], [-3.799, 6.579, 0.0], [0.0, 0.0, 43.2]], "symbols": "Si Si Si N N N N Si Si Si N N N N Si Si Si N N N N Si Si Si N N N N Si Si Si N N N N Si Si Si N N N N Si Si Si N N N N Si Si Si N N N N Si Si Si N N N N Si Si Si N N N N Si Si Si N N N N Si Si Si N N N N Si Si Si N N N N La La La La La La La La La La La La La La La La", "substrate_atoms": 91, "positions_from_the_learned_potential_A": [[0.04, 2.71, 7.95], [-1.48, 5.19, 7.96], [1.43, 5.27, 7.95], [-0.0, 4.39, 7.49], [1.41, 1.93, 7.69], [4.76, 4.4, 7.68], [5.22, 0.26, 7.68], [3.98, 3.91, 9.09], [5.19, 1.18, 9.08], [2.23, 1.5, 9.09], [3.8, 2.19, 9.14], [2.34, 4.55, 9.18], [-1.04, 2.27, 9.18], [-1.32, 6.34, 9.18], [-0.19, 2.65, 10.66], [-1.41, 5.41, 10.66], [1.59, 5.1, 10.66], [-0.0, 4.39, 10.6], [1.38, 1.91, 10.61], [4.76, 4.43, 10.61], [5.25, 0.24, 10.61], [4.01, 3.91, 12.07], [5.18, 1.16, 12.07], [2.21, 1.52, 12.07], [3.8, 2.19, 12.07], [2.42, 4.6, 12.08], [-1.02, 2.19, 12.08], [-1.39, 6.37, 12.08], [-0.22, 2.67, 13.52], [-1.38, 5.43, 13.52], [1.59, 5.06, 13.52], [-0.0, 4.39, 13.52], [1.37, 1.97, 13.52], [4.82, 4.41, 13.52], [5.2, 0.2, 13.52], [4.01, 3.91, 14.98], [5.18, 1.15, 14.98], [2.21, 1.52, 14.98], [3.8, 2.19, 14.98], [2.43, 4.61, 14.98], [-1.02, 2.17, 14.98], [-1.41, 6.38, 14.98], [-0.22, 2.67, 16.43], [-1.38, 5.43, 16.43], [1.59, 5.06, 16.43], [-0.0, 4.39, 16.43], [1.37, 1.97, 16.43], [4.82, 4.41, 16.43], [5.2, 0.2, 16.43], [4.01, 3.91, 17.88], [5.18, 1.15, 17.88], [2.21, 1.52, 17.88], [3.8, 2.19, 17.88], [2.43, 4.61, 17.88], [-1.02, 2.17, 17.88], [-1.41, 6.38, 17.88], [-0.22, 2.67, 19.33], [-1.38, 5.43, 19.33], [1.59, 5.06, 19.33], [-0.0, 4.39, 19.33], [1.37, 1.97, 19.33], [4.82, 4.41, 19.33], [5.2, 0.2, 19.33], [4.01, 3.91, 20.77], [5.18, 1.15, 20.78], [2.21, 1.52, 20.79], [3.8, 2.19, 20.82], [2.42, 4.61, 20.77], [-1.01, 2.16, 20.77], [-1.41, 6.37, 20.77], [-0.19, 2.66, 22.21], [-1.38, 5.42, 22.21], [1.57, 5.06, 22.21], [-0.0, 4.37, 22.26], [1.4, 1.96, 22.25], [4.81, 4.41, 22.22], [5.19, 0.2, 22.23], [4.0, 3.95, 23.67], [5.18, 1.11, 23.71], [2.19, 1.51, 23.74], [3.81, 2.21, 23.89], [2.41, 4.6, 23.64], [-1.05, 2.18, 23.62], [-1.34, 6.38, 23.64], [-0.24, 2.63, 25.08], [-1.37, 5.48, 25.14], [1.61, 5.05, 25.12], [0.0, 4.37, 25.3], [1.29, 1.89, 25.15], [4.8, 4.49, 25.09], [5.26, 0.21, 25.19], [-1.77, 4.68, 35.71], [3.94, 5.77, 32.97], [3.85, 1.46, 30.23], [4.74, 2.54, 26.51], [2.03, 4.68, 35.71], [0.14, 5.77, 32.97], [0.04, 1.31, 29.92], [1.47, 2.97, 27.51], [0.13, 1.39, 35.71], [5.84, 2.48, 32.97], [2.12, 4.67, 30.03], [3.82, 6.42, 26.5], [3.93, 1.39, 35.71], [2.04, 2.48, 32.97], [-1.76, 4.63, 29.93], [-0.0, 6.07, 27.7]], "relaxed_positions_A": [[0.04, 2.71, 7.95], [-1.48, 5.19, 7.96], [1.43, 5.27, 7.95], [-0.0, 4.39, 7.49], [1.41, 1.93, 7.69], [4.76, 4.4, 7.68], [5.22, 0.26, 7.68], [3.98, 3.91, 9.09], [5.19, 1.18, 9.08], [2.23, 1.5, 9.09], [3.8, 2.19, 9.14], [2.34, 4.55, 9.18], [-1.04, 2.27, 9.18], [-1.32, 6.34, 9.18], [-0.19, 2.65, 10.66], [-1.41, 5.41, 10.66], [1.59, 5.1, 10.66], [-0.0, 4.39, 10.6], [1.38, 1.91, 10.61], [4.76, 4.43, 10.61], [5.25, 0.24, 10.61], [4.01, 3.91, 12.07], [5.18, 1.16, 12.07], [2.21, 1.52, 12.07], [3.8, 2.19, 12.07], [2.42, 4.6, 12.08], [-1.02, 2.19, 12.08], [-1.39, 6.37, 12.08], [-0.22, 2.67, 13.52], [-1.38, 5.43, 13.52], [1.59, 5.06, 13.52], [0.0, 4.39, 13.52], [1.37, 1.97, 13.52], [4.82, 4.41, 13.52], [5.2, 0.2, 13.52], [4.01, 3.91, 14.98], [5.18, 1.15, 14.98], [2.21, 1.52, 14.98], [3.8, 2.19, 14.98], [2.43, 4.61, 14.98], [-1.02, 2.17, 14.98], [-1.41, 6.38, 14.98], [-0.22, 2.67, 16.43], [-1.38, 5.43, 16.43], [1.59, 5.06, 16.43], [0.0, 4.39, 16.43], [1.37, 1.97, 16.43], [4.82, 4.41, 16.43], [5.2, 0.2, 16.43], [4.01, 3.91, 17.88], [5.18, 1.15, 17.88], [2.21, 1.52, 17.88], [3.8, 2.19, 17.88], [2.43, 4.61, 17.88], [-1.02, 2.17, 17.88], [-1.41, 6.38, 17.88], [-0.22, 2.67, 19.33], [-1.38, 5.43, 19.33], [1.59, 5.06, 19.33], [0.0, 4.39, 19.33], [1.37, 1.97, 19.33], [4.82, 4.41, 19.33], [5.2, 0.2, 19.33], [4.01, 3.91, 20.78], [5.18, 1.15, 20.78], [2.21, 1.52, 20.8], [3.8, 2.19, 20.82], [2.42, 4.61, 20.77], [-1.01, 2.17, 20.78], [-1.41, 6.37, 20.78], [-0.2, 2.66, 22.23], [-1.38, 5.42, 22.22], [1.58, 5.06, 22.22], [-0.01, 4.38, 22.26], [1.39, 1.96, 22.27], [4.81, 4.4, 22.22], [5.19, 0.21, 22.23], [4.01, 3.94, 23.69], [5.19, 1.1, 23.72], [2.18, 1.51, 23.78], [3.81, 2.2, 23.9], [2.41, 4.59, 23.65], [-1.05, 2.18, 23.64], [-1.35, 6.38, 23.65], [-0.26, 2.63, 25.14], [-1.36, 5.47, 25.15], [1.65, 5.02, 25.17], [0.02, 4.38, 25.32], [1.29, 1.89, 25.19], [4.82, 4.48, 25.1], [5.28, 0.2, 25.21], [-1.88, 2.84, 35.9], [3.83, 3.93, 33.16], [3.87, 1.5, 30.23], [4.67, 2.47, 26.47], [1.92, 2.84, 35.9], [0.03, 3.93, 33.16], [0.01, 1.3, 30.07], [1.45, 3.06, 27.57], [0.02, -0.45, 35.9], [5.73, 0.64, 33.16], [2.12, 4.73, 30.08], [3.82, 6.46, 26.49], [3.82, -0.45, 35.9], [1.93, 0.64, 33.16], [-2.06, 4.49, 30.02], [-0.12, 6.02, 27.77]], "largest_force_eV_per_A": 0.063}, "notes_on_the_results": {"warnings": ["The joined cell has rearranged, moving an atom of La in La by 2.2 Å, and another search could end elsewhere.", "Alone, the slab of La has rearranged, moving an atom of La by 2.2 Å. Its bare levels are that slab's, and the work is measured against it.", "In the joined cell, through much of the slab of La, some distances between neighbours have changed by about 0.4 Å beyond any strain, so it may no longer have the structure that is named."]}, "run_times": ["structure search with the learned potential PET-MAD and D3 (107 atoms): 494 s on 16 vCPUs (AMD EPYC).", "r²SCAN+rVV10 potentials and edges of a bulk crystal in our DFT code (14 atoms): 7 s on 16 vCPUs (AMD EPYC).", "HSE06 band edges of a bulk crystal in our DFT code (14 atoms): 12 s on 16 vCPUs (AMD EPYC).", "r²SCAN+rVV10 relaxation of a slab in our DFT code, 3 runs (91 to 107 atoms): 70 to 1,176 s each on 16 vCPUs (AMD EPYC, Intel Xeon).", "r²SCAN+rVV10 single point of a slab in our DFT code, 2 runs (91 to 107 atoms): 62 to 169 s each on 16 vCPUs (AMD EPYC, Intel Xeon).", "r²SCAN+rVV10 relaxation of a slab in our DFT code (16 atoms): 175 s on 16 vCPUs (Intel Xeon).", "r²SCAN+rVV10 single point of a slab in our DFT code (16 atoms): 39 s on 16 vCPUs (AMD EPYC)."]}